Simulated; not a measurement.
{"material": "amorphous Si₉₁Mg₉ oxynitride with 36% N", "family": "silicate, aluminate and oxynitride glasses", "design": {"Al": 0, "Mg": 9, "Sr": 0, "La": 0, "Y": 0, "Sc": 0, "Ta": 0, "Ti": 0, "nitrogen": 36}, "nominal_atomic_percent": {"Si": 34.75, "Mg": 3.44, "O": 39.56, "N": 22.25}, "method": "One small cell of this glass, which a learned potential quenched from the melt. r²SCAN in the DFT code relaxed the atoms without spin, in a cell whose volume the potential had set, and HSE06 was run on the result. A gap lies between a cell's highest filled and lowest empty levels at Γ, so tail and defect states count. The formation energy is from the elements' crystals and O₂ and N₂ molecules, with no correction. The quench is many orders of magnitude faster than any real melt's, and the glass has no hydrogen or pores, so a deposited film may be denser or lighter. This composition may crystallise, unmix or lose nitrogen when it is really melted.", "check_against_measurements": "None of these values has been checked against measurements.", "atoms_in_the_cell": {"Mg": 2, "N": 18, "O": 31, "Si": 28}, "shows_crystalline_order": false, "formation_energy_ev_per_atom": -2.118, "r2scan_gap_ev": 3.557, "hse06_gap_ev": 4.524, "relaxation": {"converged": true, "steps": 7, "energy_change_ev": -0.154, "largest_force_left_ev_per_angstrom": 0.042}, "structure_from_the_learned_potential": {"cubic_cell_side_angstrom": 10.031, "positions_angstrom": {"Mg": [[8.915, 1.536, 7.567], [3.545, 8.283, 8.721]], "N": [[1.126, 6.154, 0.508], [2.218, 8.427, 7.185], [4.873, 1.983, 9.315], [7.216, 6.983, 8.681], [8.887, 4.731, 9.165], [8.711, 5.788, 6.624], [2.899, 4.062, 9.381], [5.23, 2.15, 3.843], [1.475, 8.861, 9.749], [2.36, 3.307, 4.188], [2.372, 6.463, 4.936], [3.738, 3.129, 1.778], [4.911, 8.095, 0.11], [6.164, 4.341, 2.116], [7.282, 1.812, 8.627], [3.896, 5.946, 1.38], [7.224, 9.605, 0.149], [1.571, 8.236, 2.569]], "O": [[4.278, 8.466, 2.702], [0.067, 1.777, 4.016], [7.253, 8.077, 6.182], [4.564, 7.624, 6.125], [9.846, 4.345, 4.603], [6.346, 6.938, 2.141], [9.765, 7.082, 4.502], [1.079, 5.664, 2.887], [6.134, 4.385, 8.372], [5.643, 2.486, 6.531], [3.16, 6.305, 8.673], [7.627, 1.222, 5.157], [4.322, 4.956, 3.875], [1.129, 5.12, 7.538], [7.574, 5.655, 4.123], [8.359, 0.079, 2.786], [2.266, 1.505, 0.102], [7.879, 2.694, 3.157], [8.668, 5.543, 1.767], [9.744, 0.713, 0.703], [9.464, 8.255, 7.683], [5.438, 10.02, 5.545], [5.68, 9.084, 7.982], [0.534, 0.489, 8.22], [0.433, 3.546, 2.049], [9.321, 8.186, 1.149], [2.737, 9.054, 4.739], [2.912, 0.785, 2.902], [3.446, 4.567, 6.481], [6.39, 1.644, 1.423], [9.594, 3.139, 6.976]], "Si": [[3.521, 2.258, 3.273], [0.199, 5.121, 1.601], [5.967, 1.497, 5.273], [1.042, 0.534, 9.835], [0.899, 8.853, 8.027], [7.395, 5.289, 8.875], [6.362, 2.719, 2.61], [5.759, 8.693, 6.396], [3.051, 4.82, 4.886], [2.949, 7.852, 5.81], [1.204, 6.988, 3.775], [0.888, 7.833, 0.999], [8.55, 1.358, 3.784], [2.672, 4.887, 7.87], [5.957, 2.724, 8.125], [8.596, 9.648, 1.222], [6.42, 1.161, 9.915], [4.862, 7.407, 1.597], [7.233, 5.622, 2.531], [2.755, 5.632, 0.145], [8.216, 7.299, 7.26], [9.614, 4.575, 7.634], [4.48, 4.629, 2.27], [2.895, 9.199, 3.151], [8.977, 5.683, 4.933], [6.339, 8.36, 9.361], [0.677, 3.281, 3.7], [3.482, 2.63, 0.108]]}}, "structure_relaxed_by_dft": {"cubic_cell_side_angstrom": 10.031, "positions_angstrom": {"Mg": [[9.024, 1.619, 7.704], [3.599, 8.268, 8.715]], "N": [[1.098, 6.126, 0.525], [2.265, 8.41, 7.191], [4.886, 2.014, 9.289], [7.241, 7.002, 8.668], [8.855, 4.673, 9.136], [8.699, 5.786, 6.635], [2.864, 4.055, 9.401], [5.207, 2.129, 3.826], [1.508, 8.829, 9.764], [2.333, 3.295, 4.207], [2.376, 6.464, 4.94], [3.745, 3.121, 1.782], [4.948, 8.07, 0.123], [6.142, 4.348, 2.111], [7.297, 1.851, 8.595], [3.873, 5.959, 1.415], [7.243, 9.63, 0.099], [1.563, 8.203, 2.578]], "O": [[4.255, 8.485, 2.681], [0.033, 1.76, 4.002], [7.282, 8.143, 6.209], [4.59, 7.639, 6.073], [9.793, 4.334, 4.584], [6.339, 6.938, 2.18], [9.762, 7.043, 4.479], [1.112, 5.608, 2.909], [6.107, 4.41, 8.373], [5.662, 2.521, 6.505], [3.162, 6.307, 8.73], [7.604, 1.213, 5.1], [4.301, 4.921, 3.894], [1.118, 5.211, 7.584], [7.529, 5.645, 4.157], [8.346, 0.085, 2.738], [2.305, 1.475, 0.107], [7.85, 2.697, 3.11], [8.663, 5.541, 1.825], [9.766, 0.706, 0.677], [9.502, 8.261, 7.677], [5.414, 0.016, 5.577], [5.623, 9.066, 7.987], [0.604, 0.478, 8.231], [0.411, 3.517, 2.06], [9.316, 8.19, 1.122], [2.737, 9.077, 4.744], [2.885, 0.783, 2.892], [3.413, 4.568, 6.505], [6.358, 1.638, 1.387], [9.713, 3.157, 6.978]], "Si": [[3.502, 2.254, 3.277], [0.187, 5.096, 1.647], [5.966, 1.509, 5.265], [1.085, 0.5, 9.847], [0.942, 8.831, 8.032], [7.407, 5.293, 8.771], [6.326, 2.71, 2.575], [5.766, 8.712, 6.396], [3.025, 4.813, 4.903], [2.973, 7.86, 5.794], [1.202, 6.948, 3.771], [0.88, 7.814, 0.998], [8.518, 1.366, 3.735], [2.654, 4.92, 7.895], [5.965, 2.753, 8.1], [8.597, 9.654, 1.182], [6.434, 1.193, 9.872], [4.864, 7.409, 1.617], [7.213, 5.614, 2.567], [2.742, 5.619, 0.177], [8.242, 7.319, 7.26], [9.632, 4.587, 7.645], [4.462, 4.633, 2.284], [2.876, 9.197, 3.148], [8.947, 5.673, 4.94], [6.352, 8.363, 9.347], [0.65, 3.264, 3.721], [3.495, 2.63, 0.101]]}}, "run_times": ["a learned potential's quench at 7 K/ps in LAMMPS, 4 melts to a run, 4 runs (396 to 403 atoms): 5,162 to 5,450 s each on 4 vCPUs (AMD EPYC).", "a learned potential's quench of 6 small cells in LAMMPS (81 atoms): 233 s on 4 vCPUs (AMD EPYC).", "r²SCAN relaxation, 6 runs (79 to 81 atoms): 23 to 66 s each on 16 vCPUs (AMD EPYC, Intel Xeon).", "r²SCAN single point, 6 runs (79 to 81 atoms): 8 to 22 s each on 16 vCPUs (AMD EPYC, Intel Xeon).", "HSE06 single point, 6 runs (79 to 81 atoms): 31 to 85 s each on 16 vCPUs (AMD EPYC, Intel Xeon)."]}